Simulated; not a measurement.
{"formula": "Ti4MoRh3", "space_group": "I4/mmm", "property": "Bader charges", "method": {"name": "r²SCAN, with Bader's analysis of the density", "program": "our DFT code", "known_error": "In our tests on over 100 crystals, our DFT code's and VASP's mean charges of an element differed by 0.01 e in the median, and by about 0.3 e at most, in perchlorates, where our DFT code's match a calculation with all the electrons."}, "notes": ["Sites are numbered by element in the order of the structure's list, and are given only where an element's atoms differ by 0.05 e or more.", "A Bader charge is not an oxidation state: in a salt it's usually smaller, and in an alloy it also counts how the atoms share the space.", "Our own script averages the atoms' charges, and gives any maximum of the density on a bond between two like atoms of a non-metal or metalloid to those atoms.", "Electrons between the atoms, as in an electride, count as an atom's unless the density has a maximum there."], "values": {"mean_charges_e": {"Ti": 1.38, "Mo": -0.88, "Rh": -1.55}, "charges_of_unlike_sites_e": {"Rh1": -1.73, "Rh2": -1.46}, "mean_basin_volumes_Å3": {"Ti": 9.6, "Mo": 19.3, "Rh": 20.3}}, "structure": {"cell": {"a": 4.394, "c": 12.301}, "sites": [["Ti", "8g", 0, 0.5, 0.1239], ["Mo", "2a", 0, 0, 0], ["Rh", "2b", 0, 0, 0.5], ["Rh", "4e", 0, 0, 0.2526]], "relaxed_in": "r²SCAN", "starting_structure": "a guess, made by putting other elements into another crystal's structure, and relaxing or resizing it with learned potentials"}, "ground_state": {"method": "r²SCAN", "program": "our DFT code", "energy_above_hull_meV_per_atom": 0, "magnetic_order": "none"}, "run_times": {"this_property": ["Our DFT code, r²SCAN single point with Bader charges (8 atoms, 800 k-points): 17 s on 4 vCPUs (AMD EPYC)."]}}